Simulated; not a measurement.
{"property": "nucleation of a metal on a surface: a small cluster, flat against heaped", "metal": "Ti", "atoms": 6, "substrate": "Cu(100)", "series": ["Ti clusters on Cu(100), by the number of atoms", "Clusters of 6 atoms on Cu(100), by the metal", "Clusters of 6 Ti atoms, by the substrate"], "slab": "The slab was cut from the bulk crystal, and its lowest 32 atoms are held. Its cell has 80 atoms.", "method": "Plane-wave PAW DFT, with a dipole correction, a 3×3 k-mesh and 0.15 eV of Gaussian smearing, from which the energies are extrapolated to none. r²SCAN+rVV10 (cutoff 450 eV) chose the structures. RPBE (420 eV) and PBEsol (420 eV) relaxed those again wherever they give a value, with no wider search. Each of these has its own lattice constant. In the DFT code each final energy had a search for lower electronic states with collinear spins, which doesn't try every magnetic order. There is no spin–orbit, zero-point or thermal term, and no vibrations were calculated. The free atom is in each method's lowest state, which needn't be the real atom's.", "search": "The learned potentials PET-MAD-S v1.6.0 and PET-OMat-S v1.0.0 (with D3) relaxed 200 random, grown and altered starts, and any that split or came within 4.3 Å of its periodic image was dropped. r²SCAN+rVV10 at 450 eV on a 2×2 k-mesh shifted off Γ began to relax 19 of their low structures, and went on with 7, of which 3 had the full settings. A potential also chose some of the relaxations' steps, but every structure here ends on DFT's own forces (at most 0.06 eV/Å, or 0.08 in the other relaxed methods).", "definitions": "A cluster is heaped if an atom sits on top of others, or stands over 1.2 Å above one and clearly further from the slab, so an upright one counts. Any other is called flat, and can be tilted, puckered or even three-dimensional. Either may be a saddle. One under which a bond of the slab has parted counts apart, as reacted. Reactions, alloying and defects weren't searched for. But for their difference, the energies are of the lower of flat and heaped, and a positive binding is a gain.", "known_errors": "This method missed our own marks against measurements. In r²SCAN+rVV10, dimers' binding on metals had a median error of 47% (0.09 eV; always guessing the measured median gives 34%), too strong in 6 of 14, with the right sign in 10 of 11 changes over 0.1 eV. Lone atoms' binding, nearly all on metals, had a median error of 26% (0.53 eV; always guessing the measured median gives 15%), too strong in 21 of 26, with the right sign in 48 of 62 changes over 0.1 eV. Whether the flat cluster of six is the lower gave the observed wetting in 50 of 59 pairs, and wrongly said 'wets' in 9 and 'does not wet' in 0, while guessing that metals alone are wetted gets 50. No nitride, silica or passivated face was among these. A search of twice the effort from another seed, on 25 random pairs of this sort, ended over 0.1 eV lower for 8 of 129 structures and as much higher for 1 (by at most 1.2 eV, or 11% of that one's binding against free atoms). It found 6 forms that the first hadn't, and missed 3. With a denser mesh (and a metal one layer thicker) or a wider sheet, the binding per atom of 12 clusters of four against free atoms moved by at most 0.09 eV (2%). Heaped less flat moved by at most 0.11 eV (10% of its mean size), but for one case whose new search missed the lowest heap, by 2.0 eV.", "doubts": ["Some of these results are doubtful; see the notes after them."], "energies_eV": {"heaped less flat, for the whole cluster (positive if flat is lower)": {"r²SCAN+rVV10": 0.48, "RPBE": -0.01, "PBEsol": 0.25}, "binding per atom, against lone adatoms": {"r²SCAN+rVV10": 0.69, "RPBE": 0.83, "PBEsol": 0.85}, "binding of the last atom, against a lone adatom": {"r²SCAN+rVV10": 0.89, "RPBE": 0.96, "PBEsol": 1.02}, "energy per atom over the bulk metal": {"r²SCAN+rVV10": 0.74, "RPBE": 0.9, "PBEsol": 0.84}, "binding per atom, against free atoms": {"r²SCAN+rVV10": 4.14, "RPBE": 3.91, "PBEsol": 4.98}, "binding against two clusters, of 4 and 2 atoms": {"r²SCAN+rVV10": 0.89, "RPBE": 0.95, "PBEsol": 0.99}, "binding against two clusters, of 3 and 3 atoms": {"r²SCAN+rVV10": 0.86, "RPBE": 0.86, "PBEsol": 0.96}}, "agreement_on_the_sign": {"heaped less flat, for the whole cluster (positive if flat is lower)": "too close to tell, as a value is within 0.05 eV of zero", "binding per atom, against lone adatoms": "all 3 methods agree"}, "changes_of_form": ["The methods' values for the flat cluster are of unlike magnetic states, whose atoms' moments sum to 8.8 μB in r²SCAN+rVV10, 7.5 μB in RPBE and 2.4 μB in PBEsol."], "reacted_over_the_lowest_intact_in_r²SCAN+rVV10_eV": -0.43, "structures_in_r²SCAN+rVV10": {"surface_cell_ang": [[10.07, 0.0], [0.0, 10.07]], "flat": {"shape": "planar", "raised_atoms": 0, "distances_between_neighbours_ang": [2.52, 2.54, 2.58, 2.59, 2.66, 2.71, 3.04, 3.38, 3.49], "each_atom's_nearest_in_the_slab_ang": ["Cu 2.57, Cu 2.59, Cu 2.61, Cu 2.70", "Cu 2.58, Cu 2.58, Cu 2.65, Cu 2.68", "Cu 2.53, Cu 2.61, Cu 2.79, Cu 2.85", "Cu 2.56, Cu 2.57, Cu 2.70, Cu 2.75", "Cu 2.52, Cu 2.56, Cu 2.58, Cu 2.76", "Cu 2.50, Cu 2.62, Cu 2.63, Cu 2.73"], "heights_over_the_clean_slab's_highest_atom_but_H_ang": [1.91, 1.94, 1.99, 1.99, 1.87, 1.93], "largest_move_of_a_slab_atom_but_H_ang": 0.11, "bader_charge_e": 3.75, "atoms'_Hirshfeld_moments_muB": [1.7, 1.5, 1.4, 1.5, 1.1, 1.6], "moment_of_the_cell_muB": 9.4, "work_function_eV": 3.48, "binding_within_the_cluster_lifted_off_and_frozen_eV": 9.4, "binding_of_that_frozen_cluster_to_the_slab_eV": 15.44, "distance_to_its_periodic_image_ang": 4.9, "atoms_from_its_middle_ang": ["Ti -2.61 2.21 -0.03", "Ti -2.55 -0.33 0.00", "Ti 0.13 -0.73 0.05", "Ti -0.03 1.92 0.05", "Ti 2.67 -0.28 -0.07", "Ti 2.37 -2.78 -0.01"], "nearest_slab_atoms_ang": ["Cu 1.28 -1.69 -1.98", "Cu 3.83 0.91 -1.96", "Cu 1.31 0.89 -1.89", "Cu -1.25 0.81 -1.90", "Cu -3.80 3.40 -1.96", "Cu 3.88 -1.68 -1.87", "Cu -3.84 0.86 -1.89", "Cu -1.23 3.41 -1.86", "Cu -1.28 -1.74 -1.89", "Cu 1.26 -4.21 -1.91", "Cu -3.77 -1.69 -1.91", "Cu 3.78 -4.18 -1.89", "Cu 1.27 3.39 -1.87"]}, "heaped": {"shape": "three-dimensional", "raised_atoms": 1, "distances_between_neighbours_ang": [2.52, 2.54, 2.58, 2.65, 2.67, 2.77, 2.78, 2.8, 2.83, 3.01], "each_atom's_nearest_in_the_slab_ang": ["Cu 2.59, Cu 2.62, Cu 2.65, Cu 2.71", "Cu 2.51, Cu 2.51, Cu 2.70, Cu 2.79", "Cu 2.55, Cu 2.60, Cu 2.70, Cu 2.71", "Cu 2.60, Cu 2.62, Cu 2.63, Cu 2.64", "Cu 2.48, Cu 2.58, Cu 2.81, Cu 2.84", "Cu 3.77"], "heights_over_the_clean_slab's_highest_atom_but_H_ang": [1.97, 1.88, 1.95, 1.97, 1.99, 3.84], "largest_move_of_a_slab_atom_but_H_ang": 0.12, "bader_charge_e": 3.21, "atoms'_Hirshfeld_moments_muB": [-1.4, 0.5, 1.1, -0.7, 1.6, 1.5], "moment_of_the_cell_muB": 2.6, "work_function_eV": 3.19, "binding_within_the_cluster_lifted_off_and_frozen_eV": 11.28, "binding_of_that_frozen_cluster_to_the_slab_eV": 13.08, "distance_to_its_periodic_image_ang": 5.0, "atoms_from_its_middle_ang": ["Ti -1.07 2.06 -0.30", "Ti -1.37 -0.57 -0.39", "Ti 1.42 -0.82 -0.32", "Ti 1.51 1.95 -0.29", "Ti -0.67 -2.98 -0.27", "Ti 0.19 0.36 1.57"], "nearest_slab_atoms_ang": ["Cu 0.20 -1.86 -2.30", "Cu -2.39 -1.93 -2.23", "Cu -2.41 0.75 -2.25", "Cu 0.25 -4.37 -2.24", "Cu 0.23 3.27 -2.19", "Cu 2.74 -1.88 -2.29", "Cu 2.75 0.64 -2.17", "Cu -2.34 3.24 -2.26", "Cu 0.19 0.70 -2.18", "Cu 2.75 3.20 -2.25", "Cu -2.26 -4.37 -2.17"]}, "reacted": {"shape": "three-dimensional", "distances_between_neighbours_ang": [2.66, 2.66, 2.66, 2.66, 2.69, 2.69, 2.72, 2.77, 2.82, 2.82, 3.04, 3.04], "each_atom's_nearest_in_the_slab_ang": ["Cu 2.54, Cu 2.65, Cu 2.66, Cu 2.77", "Cu 2.43, Cu 2.52, Cu 2.52, Cu 2.65", "Cu 2.85", "Cu 2.43, Cu 2.53", "Cu 2.43, Cu 2.53", "Cu 2.54, Cu 2.65, Cu 2.66, Cu 2.77"], "heights_over_the_clean_slab's_highest_atom_but_H_ang": [2.0, 0.55, 3.29, 2.01, 2.01, 2.0], "slab_bonds_parted": {"Cu–Cu": 6}, "largest_move_of_a_slab_atom_but_H_ang": 2.4, "bader_charge_e": 3.85, "atoms'_Hirshfeld_moments_muB": [1.3, 0.5, 0.6, -0.8, -0.8, 1.3], "moment_of_the_cell_muB": 2.5, "work_function_eV": 3.38, "distance_to_its_periodic_image_ang": 5.7, "atoms_from_its_middle_ang": ["Ti 0.79 -2.33 0.02", "Ti -0.49 -0.49 -1.43", "Ti -0.23 -0.23 1.32", "Ti 0.17 2.09 0.03", "Ti 2.09 0.17 0.03", "Ti -2.33 0.79 0.02"], "nearest_slab_atoms_ang": ["Cu 1.89 -1.06 -2.04", "Cu -1.06 1.89 -2.04", "Cu -1.96 -1.96 -0.16", "Cu 1.58 1.58 -2.01", "Cu -3.52 1.74 -2.01", "Cu 1.74 -3.52 -2.01", "Cu 0.40 0.40 -3.76", "Cu -3.33 -0.79 -1.86", "Cu -0.79 -3.33 -1.86", "Cu -2.12 0.42 -3.70", "Cu 0.42 -2.12 -3.70", "Cu 4.28 -0.84 -1.86", "Cu -0.84 4.28 -1.86", "Cu -2.05 -2.05 -3.63", "Cu 4.07 1.63 -1.88", "Cu 1.63 4.07 -1.88"]}}, "lone_adatom": {"binding_against_the_free_atom_eV": {"r²SCAN+rVV10": 3.45, "RPBE": 3.08, "PBEsol": 4.13}, "in_r²SCAN+rVV10": {"each_atom's_nearest_in_the_slab_ang": ["Cu 2.51, Cu 2.52, Cu 2.53, Cu 2.54"], "heights_over_the_clean_slab's_highest_atom_but_H_ang": [1.76], "largest_move_of_a_slab_atom_but_H_ang": 0.06, "bader_charge_e": 0.95, "atoms'_Hirshfeld_moments_muB": [1.9], "moment_of_the_cell_muB": 2.3, "work_function_eV": 3.79}}, "free_atom's_unpaired_electrons": {"r²SCAN+rVV10": 4.0, "RPBE": 3.7, "PBEsol": 4.0}, "bulk_metal_cohesive_energy_eV": {"r²SCAN+rVV10": 4.87, "RPBE": 4.81, "PBEsol": 5.82}, "clean_slab_in_r²SCAN+rVV10": {"work_function_eV": 4.6}, "other_runs": "Those of the lone adatom, the clean slab and the other references are in this pair's record of two atoms, and each smaller cluster's in its own.", "notes_on_the_results": {"doubts": ["With 6 Ti a learned potential gave a lower structure that came too near its periodic image, such as an endless chain, so a larger cell may hold a lower and longer shape.", "With 6 Ti a reacted structure lies lower in r²SCAN+rVV10, so the intact ones that the energies use are only metastable."]}, "run_times": ["search for a cluster's structures on the learned potential PET-MAD-S v1.6.0 (86 atoms): 586 s on 8 vCPUs (AMD EPYC).", "search for a cluster's structures on the learned potential PET-OMat-S v1.0.0 (86 atoms): 251 s on 8 vCPUs (Intel Xeon).", "r²SCAN+rVV10 points of a first look at a cluster (first steps chosen on PET-MAD-S v1.6.0, corrected to them), in the DFT code, 9 runs (86 atoms): 508 to 1,897 s each on 8 vCPUs (AMD EPYC, AMD EPYC 9755, Intel Xeon).", "r²SCAN+rVV10 points of a first look at a cluster (first steps chosen on PET-OMat-S v1.0.0, corrected to them), in the DFT code, 10 runs (86 atoms): 605 to 2,020 s each on 8 vCPUs (AMD EPYC, AMD EPYC 9755, Intel Xeon).", "r²SCAN+rVV10 points that relax a cluster (first steps chosen on PET-OMat-S v1.0.0, corrected to them), in the DFT code, 3 runs (86 atoms): 446 to 2,958 s each on 8 vCPUs (Intel Xeon).", "r²SCAN+rVV10 points that relax a cluster (first steps chosen on PET-MAD-S v1.6.0, corrected to them), in the DFT code, 3 runs (86 atoms): 969 to 1,201 s each on 8 vCPUs (AMD EPYC, AMD EPYC 9755).", "r²SCAN+rVV10 points that relax a cluster, with the search for lower states (first steps chosen on PET-OMat-S v1.0.0, corrected to them), in the DFT code (86 atoms): 2,125 s on 16 vCPUs (Intel Xeon).", "r²SCAN+rVV10 points that relax a cluster, with the search for lower states (first steps chosen on PET-MAD-S v1.6.0, corrected to them), in the DFT code, 2 runs (86 atoms): 3,981 to 5,365 s each on 16 vCPUs (Intel Xeon).", "RPBE points that relax a cluster, with the search for lower states (first steps chosen on PET-OMat-S v1.0.0, corrected to them), in the DFT code (86 atoms): 3,023 s on 16 vCPUs (Intel Xeon).", "PBEsol points that relax a cluster, with the search for lower states (first steps chosen on PET-OMat-S v1.0.0, corrected to them), in the DFT code (86 atoms): 3,279 s on 16 vCPUs (Intel Xeon).", "r²SCAN+rVV10 single points of a cluster lifted off its slab, with the search for lower states, in the DFT code, 2 runs (6 atoms): 803 to 1,691 s each on 8 vCPUs (AMD EPYC).", "RPBE points that relax a cluster, with the search for lower states (first steps chosen on PET-MAD-S v1.6.0, corrected to them), in the DFT code (86 atoms): 3,313 s on 16 vCPUs (Intel Xeon).", "PBEsol points that relax a cluster, with the search for lower states (first steps chosen on PET-MAD-S v1.6.0, corrected to them), in the DFT code (86 atoms): 4,323 s on 16 vCPUs (Intel Xeon)."]}